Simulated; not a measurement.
{"material": "P4/nmm AgLaOS(001) on P4₂/mnm GeO₂(100)", "family": "junctions of semiconductors and insulators", "design": {"substrate": "GeO2", "film": "AgLaOS", "fit": 1}, "method": "One abrupt interface between two stoichiometric slabs in vacuum, at 0 K, with the film strained to the substrate. Indices are on the axes of each space group's standard setting. Each crystal was relaxed beforehand in r²SCAN+rVV10 in VASP. The learned potential PET-MAD ranked its faces and endings, and with D3 chose the arrangement, and but for magnetic metals and some other magnets set the film's thinning and inner displacements and each slab's far face, which DFT holds as they are. r²SCAN+rVV10 in our DFT code (PAW, 480 eV, dipole correction) relaxed up to 6 Å on each side of the interface, and the same atoms of each slab alone, for up to three pairs of endings. The values are those of the pair with the highest work of separation less the cost of its two cuts, which is the potential's less what the bare slabs gain in DFT. Band edges are those of the unstrained bulk crystals in HSE06, plus any spin–orbit shift from r²SCAN in VASP, lined up by the atoms' potentials in each slab's middle, and followed to the interface along any field there.", "check_against_measurements": {"summary": "The valence offsets were compared with published measurements on 103 pairs, whatever face was measured, and the conduction offsets on 40, many of them derived from measured gaps. They were 0.91 and 0.93 eV off (root mean square). Half of the valence offsets were within 0.38 eV, but 19 missed by over 1 eV, and the worst by 3.9 eV. Sorted afterwards, those with a face that is said to be made neutral by a partly filled plane, or with a warning of a field, did no better than predicting no change, and those with a gap of over 6 eV were about 1.2 eV off. The work and the dipole are unchecked. About a fifth of the library was added after this comparison: most of its magnets, ordered alloys and semimetals, every crystal of over 24 atoms, and those with Pr, Nd or a noble gas.", "properties": {"valence offset": {"bar": "missed, with a mean error in a change of 0.92 eV, against a bar of 0.35 and 1.76 for predicting no change", "least_change_taken_as_resolved": "0.95 eV"}, "conduction offset": {"bar": "missed, with a mean error in a change of 0.70 eV, against a bar of 0.35 and 1.42 for predicting no change", "least_change_taken_as_resolved": "0.95 eV"}}}, "warnings": ["Nothing tests how far the two crystals would react in time, or whether this interface could be grown. Other faces, endings or oxygen contents can give very different values."], "caution": "Some of these results are doubtful; see the notes after them.", "substrate": {"formula": "GeO2", "space_group": "P4_2/mnm", "lattice_lengths_A": [4.4, 4.4, 2.875], "face": "(100)", "cells_in_the_ending": 1, "outer_planes_before_relaxing": "O, Ge at 0.9 Å, O at 1.7 Å, O at 2.2 Å", "on_the_relaxed_bare_face": "each element's outermost atom lies at a depth of 0.0 Å for O and 1.0 Å for Ge", "hse06_gap_eV": 3.75, "r2scan_rvv10_gap_without_spin_orbit_coupling_eV": 2.51, "spin_orbit_coupling_included": true, "bare_ionisation_energy_eV": 9.57, "bare_electron_affinity_eV": 5.82}, "film": {"formula": "AgLaOS", "space_group": "P4/nmm", "lattice_lengths_A": [4.052, 4.052, 9.009], "face": "(001)", "cells_in_the_ending": 1, "outer_planes_before_relaxing": "Ag, S at 1.7 Å (the cut goes through a plane of Ag₂, and leaves it partly filled, with Ag)", "on_the_relaxed_bare_face": "each element's outermost atom lies at a depth of 0.0 Å for Ag, 1.2 Å for S, 2.8 Å for La and 4.0 Å for O", "note": "The lattice lengths are the unstrained crystal's, and the bare levels the strained film's.", "hse06_gap_eV": 2.39, "r2scan_rvv10_gap_without_spin_orbit_coupling_eV": 1.77, "spin_orbit_coupling_included": true, "bare_ionisation_energy_eV": 4.8, "bare_electron_affinity_eV": 2.41}, "fit": "3 cells of AgLaOS(001) on 4 of GeO₂(100), with [110] along [001], in 50.6 Å² and 144 atoms; the film is strained by +2.4% and +0.4% in the plane and −1.5% along its normal", "values": {"valence_offset_eV": 3.71, "conduction_offset_eV": 2.36, "work_of_separation_J_per_m2": 0.55, "shortest_distance_across_A": 2.35, "interface_dipole_eV": -1.06, "alignment": "staggered (type II), with the lower conduction edge in GeO₂ and the higher valence edge in AgLaOS"}, "standard_errors": {"valence_offset_eV": 0.2, "conduction_offset_eV": 0.2, "interface_dipole_eV": 0.2}, "definitions": {"valence_offset_eV": "The film's valence edge less the substrate's.", "conduction_offset_eV": "The film's conduction edge less the substrate's.", "work_of_separation_J_per_m2": "The energy to part the interface into two relaxed slabs, with the film still strained.", "shortest_distance_across_A": "The shortest distance between an atom of the substrate and one of the film.", "interface_dipole_eV": "How far joining raises the film's levels against the substrate's, from where a common vacuum level puts them.", "standard_errors": "Rough allowances for tied endings, a field in a slab, charge in r²SCAN's bands or a semimetal's gap on the k-mesh. They aren't statistical, and leave out the method's own error."}, "search": ["the learned potential PET-MAD, with D3's dispersion, relaxed 32 placings, and has a work of separation of 0.78 J/m² for this one", "GeO₂ ends, before relaxing and in one cell of its face, in O, Ge at 0.9 Å, O at 1.7 Å, O at 2.2 Å", "AgLaOS ends, before relaxing and in one cell of its face, in Ag, S at 1.7 Å (the cut goes through a plane of Ag₂, and leaves it partly filled, with Ag)"], "other_endings": [], "bonding": "shortest distance across 2.35 Å (Ag–O, the film's atom first); contacts within 1.17 times their covalent radii and 0.7 Å of both atoms' shortest: Ag–O 5.9 per nm² at 2.35–2.47 Å", "structure": {"cell_A": [[-5.751, 0.0, 0.0], [-2.875, -8.799, 0.0], [0.0, 0.0, 50.4]], "symbols": "O Ge O O Ge O O Ge O O Ge O O Ge O O Ge O O Ge O O Ge O O Ge O O Ge O O Ge O O Ge O O Ge O O Ge O O Ge O O Ge O O Ge O O Ge O O Ge O O Ge O O Ge O O Ge O O Ge O O Ge O O Ge O O Ge O O Ge O O Ge O O Ge O O Ge O O Ge O O Ge O Ag S La O O La S Ag Ag S La O O La S Ag Ag S La O O La S Ag Ag S La O O La S Ag Ag S La O O La S Ag Ag S La O O La S Ag", "substrate_atoms": 96, "positions_from_the_learned_potential_A": [[-5.75, -2.8, 7.03], [-4.31, -2.27, 8.0], [-5.75, -1.2, 8.77], [-4.31, -3.48, 9.38], [-5.75, -4.4, 10.2], [-4.31, -0.85, 11.04], [-5.75, -3.05, 11.55], [-4.31, -2.2, 12.4], [-5.75, -1.34, 13.26], [-4.31, -3.54, 13.74], [-5.75, -4.4, 14.6], [-4.31, -0.86, 15.46], [-5.75, -3.06, 15.94], [-4.31, -2.2, 16.8], [-5.75, -1.34, 17.66], [-4.31, -3.54, 18.14], [-5.75, -4.4, 19.0], [-4.31, -0.84, 19.89], [-5.75, -3.06, 20.4], [-4.31, -2.19, 21.2], [-5.75, -1.28, 22.07], [-4.31, -3.38, 22.67], [-5.76, -4.46, 23.39], [-4.32, -0.52, 24.44], [-2.88, -2.8, 7.03], [-1.44, -2.27, 8.0], [-2.88, -1.2, 8.77], [-1.44, -3.48, 9.38], [-2.88, -4.4, 10.2], [-1.44, -0.85, 11.04], [-2.88, -3.05, 11.55], [-1.44, -2.2, 12.4], [-2.88, -1.34, 13.26], [-1.44, -3.54, 13.74], [-2.88, -4.4, 14.6], [-1.44, -0.86, 15.46], [-2.88, -3.06, 15.94], [-1.44, -2.2, 16.8], [-2.88, -1.34, 17.66], [-1.44, -3.54, 18.14], [-2.88, -4.4, 19.0], [-1.44, -0.84, 19.89], [-2.88, -3.05, 20.4], [-1.44, -2.18, 21.19], [-2.88, -1.28, 22.07], [-1.44, -3.38, 22.64], [-2.87, -4.46, 23.38], [-1.42, -0.58, 24.41], [-5.75, -7.2, 7.03], [-4.31, -6.67, 8.0], [-5.75, -5.6, 8.77], [-4.31, -7.88, 9.38], [-5.75, -8.8, 10.2], [-4.31, -5.25, 11.04], [-5.75, -7.45, 11.55], [-4.31, -6.6, 12.4], [-5.75, -5.74, 13.26], [-4.31, -7.94, 13.74], [-2.88, 0.0, 14.6], [-4.31, -5.26, 15.46], [-5.75, -7.46, 15.94], [-4.31, -6.6, 16.8], [-5.75, -5.74, 17.66], [-4.31, -7.94, 18.14], [-2.88, 0.0, 19.0], [-4.31, -5.24, 19.88], [-5.75, -7.46, 20.39], [-4.32, -6.58, 21.19], [-5.75, -5.68, 22.05], [-4.31, -7.78, 22.67], [-2.87, -0.05, 23.4], [-4.32, -5.03, 24.37], [-2.88, -7.2, 7.03], [-7.19, -6.67, 8.0], [-2.88, -5.6, 8.77], [-7.19, -7.88, 9.38], [-2.88, -8.8, 10.2], [-7.19, -5.25, 11.04], [-2.88, -7.45, 11.55], [-7.19, -6.6, 12.4], [-2.88, -5.74, 13.26], [-7.19, -7.94, 13.74], [0.0, 0.0, 14.6], [-7.19, -5.26, 15.46], [-2.88, -7.46, 15.94], [-7.19, -6.6, 16.8], [-2.88, -5.74, 17.66], [-7.19, -7.94, 18.14], [0.0, 0.0, 19.0], [-7.19, -5.24, 19.88], [-2.88, -7.46, 20.4], [-7.19, -6.58, 21.19], [-2.88, -5.69, 22.05], [-7.18, -7.78, 22.65], [-5.75, -0.04, 23.38], [-7.19, -4.96, 24.4], [-4.34, -8.0, 43.37], [-5.78, -6.53, 42.23], [-2.9, -0.65, 40.58], [-4.34, -7.99, 39.42], [-7.21, -7.99, 39.39], [-5.78, -6.52, 38.19], [-2.9, -0.65, 36.67], [-4.34, -7.98, 34.95], [-7.21, -7.98, 34.96], [-5.77, -6.52, 33.24], [-2.9, -0.65, 31.72], [-4.34, -7.98, 30.6], [-7.21, -7.98, 30.57], [-5.78, -6.53, 29.33], [-2.86, -0.67, 27.91], [-7.33, -8.18, 26.58], [-4.34, -2.13, 43.37], [-5.78, -0.67, 42.23], [-5.78, -3.58, 40.58], [-4.34, -2.12, 39.42], [-1.46, -2.12, 39.39], [-5.78, -0.65, 38.19], [-5.77, -3.59, 36.67], [-4.34, -2.12, 34.95], [-1.46, -2.12, 34.96], [-5.77, -0.66, 33.24], [-5.77, -3.58, 31.72], [-4.33, -2.13, 30.59], [-1.46, -2.13, 30.57], [-5.78, -0.66, 29.35], [-5.8, -3.48, 27.78], [-1.23, -1.83, 26.46], [-7.21, -5.06, 43.37], [-2.9, -3.6, 42.23], [-2.9, -6.52, 40.58], [-7.21, -5.05, 39.42], [-4.34, -5.05, 39.39], [-2.9, -3.59, 38.19], [-2.9, -6.52, 36.67], [-7.21, -5.05, 34.95], [-4.34, -5.05, 34.96], [-2.9, -3.59, 33.24], [-2.9, -6.52, 31.72], [-7.21, -5.05, 30.56], [-4.33, -5.05, 30.52], [-2.9, -3.57, 29.31], [-2.88, -6.6, 27.82], [-4.36, -5.07, 26.7]], "relaxed_positions_A": [[-5.75, -2.8, 7.03], [-4.31, -2.27, 8.0], [-5.75, -1.2, 8.77], [-4.31, -3.48, 9.38], [-5.75, -4.4, 10.2], [-4.31, -0.85, 11.04], [-5.75, -3.05, 11.55], [-4.31, -2.2, 12.4], [-5.75, -1.34, 13.26], [-4.31, -3.54, 13.74], [-5.75, -4.4, 14.6], [-4.31, -0.86, 15.46], [-5.75, -3.06, 15.94], [-4.31, -2.2, 16.8], [-5.75, -1.34, 17.66], [-4.31, -3.54, 18.14], [-5.75, -4.4, 19.0], [-4.31, -0.86, 19.86], [-5.75, -3.06, 20.37], [-4.31, -2.2, 21.21], [-5.75, -1.28, 22.03], [-4.31, -3.4, 22.65], [-5.77, -4.46, 23.4], [-4.31, -0.59, 24.4], [-2.88, -2.8, 7.03], [-1.44, -2.27, 8.0], [-2.88, -1.2, 8.77], [-1.44, -3.48, 9.38], [-2.88, -4.4, 10.2], [-1.44, -0.85, 11.04], [-2.88, -3.05, 11.55], [-1.44, -2.2, 12.4], [-2.88, -1.34, 13.26], [-1.44, -3.54, 13.74], [-2.88, -4.4, 14.6], [-1.44, -0.86, 15.46], [-2.88, -3.06, 15.94], [-1.44, -2.2, 16.8], [-2.88, -1.34, 17.66], [-1.44, -3.54, 18.14], [-2.88, -4.4, 19.0], [-1.44, -0.86, 19.86], [-2.88, -3.06, 20.37], [-1.44, -2.19, 21.2], [-2.88, -1.28, 22.04], [-1.44, -3.39, 22.64], [-2.87, -4.47, 23.39], [-1.43, -0.62, 24.39], [-5.75, -7.2, 7.03], [-4.31, -6.67, 8.0], [-5.75, -5.6, 8.77], [-4.31, -7.88, 9.38], [-5.75, -8.8, 10.2], [-4.31, -5.25, 11.04], [-5.75, -7.45, 11.55], [-4.31, -6.6, 12.4], [-5.75, -5.74, 13.26], [-4.31, -7.94, 13.74], [-2.88, 0.0, 14.6], [-4.31, -5.26, 15.46], [-5.75, -7.46, 15.94], [-4.31, -6.6, 16.8], [-5.75, -5.74, 17.66], [-4.31, -7.94, 18.14], [-2.88, 0.0, 19.0], [-4.31, -5.26, 19.85], [-5.75, -7.46, 20.37], [-4.32, -6.59, 21.2], [-5.75, -5.68, 22.03], [-4.31, -7.79, 22.65], [-2.87, -0.06, 23.4], [-4.32, -5.03, 24.36], [-2.88, -7.2, 7.03], [-7.19, -6.67, 8.0], [-2.88, -5.6, 8.77], [-7.19, -7.88, 9.38], [-2.88, -8.8, 10.2], [-7.19, -5.25, 11.04], [-2.88, -7.45, 11.55], [-7.19, -6.6, 12.4], [-2.88, -5.74, 13.26], [-7.19, -7.94, 13.74], [0.0, 0.0, 14.6], [-7.19, -5.26, 15.46], [-2.88, -7.46, 15.94], [-7.19, -6.6, 16.8], [-2.88, -5.74, 17.66], [-7.19, -7.94, 18.14], [0.0, 0.0, 19.0], [-7.19, -5.26, 19.85], [-2.88, -7.46, 20.37], [-7.19, -6.59, 21.2], [-2.88, -5.68, 22.02], [-7.19, -7.79, 22.64], [-5.75, -0.05, 23.39], [-7.2, -5.01, 24.38], [-4.33, -8.02, 43.43], [-5.77, -6.55, 42.28], [-2.89, -0.67, 40.64], [-4.33, -8.01, 39.48], [-7.21, -8.01, 39.45], [-5.77, -6.54, 38.25], [-2.89, -0.68, 36.72], [-4.33, -8.0, 35.01], [-7.2, -8.0, 35.01], [-5.77, -6.54, 33.3], [-2.89, -0.67, 31.78], [-4.33, -8.0, 30.61], [-7.2, -8.0, 30.58], [-5.77, -6.56, 29.37], [-2.84, -0.7, 27.82], [-7.29, -8.17, 26.54], [-4.33, -2.15, 43.43], [-5.77, -0.69, 42.28], [-5.77, -3.6, 40.64], [-4.33, -2.14, 39.48], [-1.46, -2.14, 39.45], [-5.77, -0.67, 38.25], [-5.77, -3.61, 36.72], [-4.33, -2.14, 35.01], [-1.45, -2.14, 35.01], [-5.77, -0.68, 33.3], [-5.77, -3.6, 31.78], [-4.33, -2.14, 30.6], [-1.45, -2.14, 30.59], [-5.77, -0.68, 29.38], [-5.83, -3.5, 27.71], [-1.25, -1.92, 26.35], [-7.2, -5.08, 43.43], [-2.89, -3.62, 42.28], [-2.89, -6.54, 40.64], [-7.21, -5.07, 39.48], [-4.33, -5.07, 39.45], [-2.89, -3.61, 38.25], [-2.89, -6.54, 36.72], [-7.2, -5.07, 35.01], [-4.33, -5.07, 35.01], [-2.89, -3.61, 33.3], [-2.89, -6.54, 31.78], [-7.2, -5.07, 30.58], [-4.33, -5.07, 30.54], [-2.88, -3.58, 29.36], [-2.86, -6.61, 27.77], [-4.36, -5.1, 26.71]], "largest_force_eV_per_A": 0.03}, "notes_on_the_results": {"warnings": ["The slab of GeO₂ carries a field, by which its levels are put 0.20 eV lower at the interface than in its middle. The values are less sure for that.", "The slab of AgLaOS carries a field, by which its levels are put 0.22 eV higher at the interface than in its middle. The values are less sure for that.", "AgLaOS's bare levels, and so the dipole, are those of its partly filled plane, and may be far from a real surface's. So may the line-up, where the crystals hardly bond.", "In r²SCAN's narrower gaps the two crystals' bands overlap, so charge that passes between them may make the offsets too small."]}, "run_times": ["structure search with the learned potential PET-MAD and D3 (144 atoms): 545 s on 16 vCPUs (AMD EPYC).", "r²SCAN+rVV10 potentials and edges of a bulk crystal in our DFT code, 2 runs (6 to 8 atoms): 4 to 13 s each on 16 vCPUs (AMD EPYC, Intel Xeon).", "HSE06 band edges of a bulk crystal in our DFT code, 2 runs (6 to 8 atoms): 5 to 17 s each on 16 vCPUs (AMD EPYC, Intel Xeon).", "r²SCAN+rVV10 relaxation of a slab in our DFT code, 3 runs (48 to 144 atoms): 128 to 361 s each on 16 vCPUs (Intel Xeon).", "r²SCAN+rVV10 single point of a slab in our DFT code, 3 runs (48 to 144 atoms): 40 to 270 s each on 16 vCPUs (Intel Xeon)."]}